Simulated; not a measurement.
{"formula": "TlIrF6", "space_group": "R-3", "property": "Bader charges", "method": {"name": "r²SCAN, with Bader's analysis of the density", "program": "our DFT code", "known_error": "In our tests on over 100 crystals, our DFT code's and VASP's mean charges of an element differed by 0.01 e in the median, and by about 0.3 e at most, in perchlorates, where our DFT code's match a calculation with all the electrons."}, "notes": ["A Bader charge is not an oxidation state: in a salt it's usually smaller, and in an alloy it also counts how the atoms share the space.", "Our own script averages the atoms' charges, and gives any maximum of the density on a bond between two like atoms of a non-metal or metalloid to those atoms.", "The values leave out spin–orbit coupling.", "The remaining notes are on the crystal's structure and ground state.", "The magnetic orders were compared without spin–orbit coupling, which is strong on Ir, and can change which is lowest.", "r²SCAN can choose the wrong magnetic order, or give one to a crystal that really has none."], "caution": "The crystal's structure or ground state is in some doubt; see the notes after the results.", "values": {"mean_charges_e": {"Tl": 0.97, "Ir": 2.5, "F": -0.58}, "mean_basin_volumes_Å3": {"Tl": 27.7, "Ir": 10.8, "F": 14.3}}, "structure": {"cell": {"a": 7.556, "c": 7.565}, "sites": [["Tl", "3a", 0, 0, 0], ["Ir", "3b", 0, 0, 0.5], ["F", "18f", 0.0557, 0.2228, 0.6497]], "relaxed_in": "r²SCAN", "starting_structure": "a guess, made by putting other elements into another crystal's structure, and relaxing or resizing it with learned potentials"}, "ground_state": {"method": "r²SCAN", "program": "our DFT code", "energy_above_hull_meV_per_atom": 0, "magnetic_order": "ferromagnetic", "kind_of_order_is_decided_in_this_method": false}, "notes_on_the_results": {"notes": ["The remaining notes are on the crystal's structure and ground state.", "Learned potentials relaxed some other structures of this formula and put them higher, and DFT didn't calculate them, so one may still be lower.", "The magnetic order is undecided, since the lowest states are too close to rank with confidence.", "A distortion to a lower symmetry strains the crystal by up to 2.0% and shifts atoms by up to 0.05 Å, which is averaged out in the structure that is given.", "Without a U, the gap in r²SCAN of a compound with moments on an open d shell can be several times too narrow."]}, "run_times": {"this_property": ["Our DFT code, r²SCAN single point with Bader charges (16 atoms, 160 k-points, spin-polarised): 55 s on 16 vCPUs (Intel Xeon)."]}}